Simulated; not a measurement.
{"property": "how strain changes a point defect's energies", "host": "monoclinic HfO2", "formula": "HfO2", "defect": "W on a site of Hf paired with an interstitial H", "symbol": "W_Hf–H_i", "method": "Plane-wave PAW DFT, in a supercell of 144 sites with one k-point away from Γ, Gaussian smearing of 0.01 eV and no symmetry, at 0 K and without vibrations, dispersion or spin–orbit coupling. Each charge starts from its own lowest site, structure and spin, which a search of many sites, rebonded shapes and random moves had found in r²SCAN and HSE06, without strain and with an older build. HSE06 relaxed the atoms to 0.005 eV/Å without strain, and to 0.01 at each strain of the series. DD-r²SCAN and r²SCAN each moved the atoms again, without strain. Each method has its own lattice and elastic constants, and its cutoff's middle is 510 eV in HSE06, 570 eV in DD-r²SCAN and 570 eV in r²SCAN. DD-r²SCAN is a dielectric-dependent global hybrid on r²SCAN, whose 22.0% of exact exchange is the inverse of r²SCAN's optical permittivity. Each relaxed cell was searched for lower electronic states, with an open shell's net spin held. A strained one starts from the unstrained structure and magnetic order, so another form may come lower under strain. Dipoles come from the stress less the perfect supercell's, averaged over the defect's own symmetry. Charged formation energies have Kumagai and Oba's correction, with r²SCAN's static permittivity and its slope in the strain. Their dipoles take the band edge's own slope, in place of the program's estimated offset.", "known_error": "Against measurements, and as a share of their mean size, HSE06 missed the volumes of 12 dopants in Si, Ge, GaAs and diamond by 20% on average, the pressure shifts of 16 levels in Si, Ge, GaAs and InP by 19%, and the traceless dipoles of 6 defects in Si and diamond by 26%, with every clear sign right. Most of those levels' shifts are largely the band's own. No other host was checked, and so no oxide or nitride.", "definitions": "Strain and stress are positive in tension. The conventional cell's a lies along x and its b in the plane of x and y, and tensors are listed as xx, yy, zz, yz, xz and xy. The elastic dipole is minus the formation energy's slope in the strain, with the atoms' chemical potentials fixed. The relaxation volume is that energy's slope in the pressure, where 1 Å³ is 6.24 meV/GPa. It's the crystal's change of volume at a fixed number of sites. An atom's listed neighbours are only its nearest, and may leave out bonds that are over about a tenth longer. A charged defect's values depend on where its electrons go, and have the Fermi level tied to the valence band's top unless they name the conduction band. Where a strain splits either edge, dipoles and slopes take its mean, while the series takes the highest valence state and the lowest conduction one. Under biaxial strain the crystal is a film on the named plane with a free face, and under uniaxial stress a bar along the named direction with free sides, both by linear elasticity. The values hold only for the printed form and its copies under the host's symmetry. Any form on an unlike site or along an unlike bond wasn't strained, though it can lie close in energy and have slopes of the other sign.", "notes": ["By the search it can also take the charge -3, -2, +2 and +3, at which it wasn't strained.", "All the methods share a supercell and k-point that needn't have the host's symmetry. Where an unpaired electron has nearly equal orbitals to choose from, that can pick one or turn the dipole."], "host_crystal": {"space_group": "P2_1/c", "a_b_c_Å": {"HSE06": [5.127, 5.174, 5.302], "DD-r²SCAN": [5.102, 5.164, 5.274], "r²SCAN": [5.113, 5.182, 5.295]}, "β_in_HSE06_degrees": 99.6, "volume_per_atom_Å3": {"HSE06": 11.56, "DD-r²SCAN": 11.42, "r²SCAN": 11.53}, "bulk_modulus_GPa": {"HSE06": 209, "DD-r²SCAN": 202, "r²SCAN": 195}, "elastic_constants_in_HSE06_GPa": {"C11": 358, "C12": 180, "C13": 107, "C15": 45, "C22": 421, "C23": 174, "C25": -9, "C33": 305, "C35": 2, "C44": 97, "C46": -11, "C55": 101, "C66": 141}, "band_gap_eV": {"HSE06": 5.72, "DD-r²SCAN": 6.59, "r²SCAN": 4.59}, "gap_under_pressure_meV_per_GPa": {"HSE06": 0.4, "DD-r²SCAN": 7.8, "r²SCAN": 5.4}, "dipole_to_add_per_unit_charge_for_the_conduction_band_in_HSE06_eV": [0.9, 1.7, -2.1, 0.0, -2.7, 0.0]}, "states": [{"charge": 1, "net_spin_μB": 2, "structure_in_HSE06": {"point_group_within_0.04_Å": "1", "in_words": "One W has 7 O at 2.01 to 2.19 Å, and lies on a site of Hf, which in the perfect crystal has 7 neighbours at a mean 2.15 Å. One H lies between the sites, with 1 O at 0.97 Å. The largest moments, in μB, are 1.54 on W.", "nearest_atoms_Å": ["W -0.41 1.22 0.06", "H 0.42 -1.20 -0.09", "O 0.78 -0.45 -0.59", "O 1.32 2.22 0.25", "O 0.36 0.51 1.82", "O -1.40 2.70 1.18", "O -0.98 2.65 -1.41", "O -1.94 0.07 0.98", "O -1.41 0.16 -1.58"]}, "Bader_charges_and_volumes_in_HSE06": "W +2.50 e and 11.3 Å³; H +0.60 e and 1.7 Å³; the perfect host's Hf +2.77 e and 9.8 Å³; the perfect host's O -1.39 e and 12.5 Å³", "elastic_dipole_eV": {"HSE06": [-3.2, -0.7, -1.5, 0.9, -1.0, -1.8], "DD-r²SCAN": [-3.5, -0.4, -2.3, 0.9, -0.9, -1.9], "r²SCAN": [-3.0, -0.2, -1.8, 0.8, -1.0, -1.8]}, "relaxation_volume_Å3": {"HSE06": -1.5, "DD-r²SCAN": -1.9, "r²SCAN": -1.6}, "relaxation_volume_with_the_Fermi_level_at_the_conduction_band_Å3": {"HSE06": -1.4, "DD-r²SCAN": -0.7, "r²SCAN": -0.8}, "slopes_of_the_formation_energy": {"meV_per_%_of_biaxial_strain": {"(0 0 1)": {"HSE06": 21, "DD-r²SCAN": 15, "r²SCAN": 11}}, "meV_per_%_of_strain_under_uniaxial_stress": {"[1 0 0]": {"HSE06": 22, "DD-r²SCAN": 27, "r²SCAN": 22}}}}, {"charge": 0, "net_spin_μB": 1, "structure_in_HSE06": {"point_group_within_0.04_Å": "1", "in_words": "One W has 1 H at 1.65 Å and 7 O at 2.01 to 2.23 Å, and lies on a site of Hf, which in the perfect crystal has 7 neighbours at a mean 2.15 Å. One H lies between the sites, with 1 W at 1.65 Å. The largest moments, in μB, are 0.80 on W.", "nearest_atoms_Å": ["W -0.41 -0.07 0.71", "H 0.41 0.07 -0.71", "O 1.23 1.04 1.07", "O -1.15 1.43 -0.60", "O 0.63 -1.77 0.20", "O 0.27 -0.70 2.55", "O -1.57 -1.09 -0.82", "O -2.01 -1.19 1.72", "O -1.49 1.43 1.95"]}, "Bader_charges_and_volumes_in_HSE06": "W +2.61 e and 10.0 Å³; H -0.23 e and 4.7 Å³", "elastic_dipole_eV": {"HSE06": [-2.5, -0.7, -6.0, -0.7, 0.3, -0.6], "DD-r²SCAN": [-2.2, -0.8, -5.1, -0.6, 0.2, -0.6], "r²SCAN": [-1.9, -0.4, -4.5, -0.6, 0.2, -0.5]}, "relaxation_volume_Å3": {"HSE06": -3.1, "DD-r²SCAN": -2.9, "r²SCAN": -2.6}, "slopes_of_the_formation_energy": {"meV_per_%_of_biaxial_strain": {"(0 0 1)": {"HSE06": -22, "DD-r²SCAN": -17, "r²SCAN": -20}}, "meV_per_%_of_strain_under_uniaxial_stress": {"[1 0 0]": {"HSE06": 16, "DD-r²SCAN": 17, "r²SCAN": 14}}}}, {"charge": -1, "net_spin_μB": 2, "structure_in_HSE06": {"point_group_within_0.04_Å": "1", "in_words": "One W has 1 H at 1.65 Å and 6 O at 2.01 to 2.35 Å, and lies 0.28 Å from a site of Hf, which in the perfect crystal has 7 neighbours at a mean 2.15 Å. One H lies between the sites, with 1 W at 1.65 Å. The largest moments, in μB, are 1.54 on W.", "nearest_atoms_Å": ["W -0.40 -0.07 0.72", "H 0.40 0.07 -0.72", "O 1.19 1.04 1.28", "O 0.58 -1.80 0.28", "O -1.28 1.37 -0.51", "O 0.18 -0.83 2.67", "O -1.77 -1.22 -0.68", "O -1.64 1.38 2.09"]}, "Bader_charges_and_volumes_in_HSE06": "W +2.23 e and 11.6 Å³; H -0.31 e and 5.1 Å³", "elastic_dipole_eV": {"HSE06": [7.7, 1.3, -0.6, -1.2, -1.4, 0.1], "DD-r²SCAN": [8.9, 1.6, 2.4, -1.0, -1.1, 0.1], "r²SCAN": [8.3, 1.5, 1.9, -1.0, -1.2, 0.2]}, "relaxation_volume_Å3": {"HSE06": 2.5, "DD-r²SCAN": 4.2, "r²SCAN": 3.9}, "relaxation_volume_with_the_Fermi_level_at_the_conduction_band_Å3": {"HSE06": 2.4, "DD-r²SCAN": 3.0, "r²SCAN": 3.1}, "slopes_of_the_formation_energy": {"meV_per_%_of_biaxial_strain": {"(0 0 1)": {"HSE06": -100, "DD-r²SCAN": -85, "r²SCAN": -84}}, "meV_per_%_of_strain_under_uniaxial_stress": {"[1 0 0]": {"HSE06": -79, "DD-r²SCAN": -86, "r²SCAN": -81}}}}], "levels": [{"transition": "(+1/0)", "above_the_valence_band_eV": {"HSE06": 3.46, "DD-r²SCAN": 3.97, "r²SCAN": 2.52}, "growth_of_its_distance_from_the_valence_band_meV_per_GPa": {"HSE06": -10, "DD-r²SCAN": -6, "r²SCAN": -6}, "growth_of_its_distance_from_the_conduction_band_meV_per_GPa": {"HSE06": 11, "DD-r²SCAN": 14, "r²SCAN": 12}}, {"transition": "(0/-1)", "above_the_valence_band_eV": {"HSE06": 4.67, "DD-r²SCAN": 5.08, "r²SCAN": 3.96}, "growth_of_its_distance_from_the_valence_band_meV_per_GPa": {"HSE06": 35, "DD-r²SCAN": 45, "r²SCAN": 41}, "growth_of_its_distance_from_the_conduction_band_meV_per_GPa": {"HSE06": -34, "DD-r²SCAN": -37, "r²SCAN": -36}}], "agreement_of_the_methods": "Each of the defect's volumes and slopes has 3 methods. Of the 15 that aren't close to zero, they agree on every sign, and their range is a median 22% of the largest size. They agree on the order of the charges' volumes.", "series_in_HSE06": {"hydrostatic_pressure": {"volume_change_%": [-1.5, 0.0, 1.5], "pressure_GPa": [3.05, 0.0, -3.16], "band_gap_eV": [5.732, 5.718, 5.723], "charge_+1": {"change_in_formation_energy_meV": [-35, 0, 20], "the_same_at_the_conduction_band_meV": [-21, 0, 25], "mean_distance_from_W_to_its_7_nearest_O_Å": [2.097, 2.106, 2.114], "mean_distance_from_H_to_its_1_nearest_O_Å": [0.973, 0.974, 0.974]}, "charge_0": {"change_in_formation_energy_meV": [-55, 0, 63], "mean_distance_from_W_to_its_1_nearest_H_Å": [1.645, 1.646, 1.646], "mean_distance_from_H_to_its_1_nearest_W_Å": [1.645, 1.646, 1.646]}, "charge_-1": {"change_in_formation_energy_meV": [65, 0, -35], "mean_distance_from_W_to_its_1_nearest_H_Å": [1.648, 1.648, 1.648], "mean_distance_from_H_to_its_1_nearest_W_Å": [1.648, 1.648, 1.648]}, "(+1/0)_above_the_valence_band_eV": [3.445, 3.507], "(0/-1)_above_the_valence_band_eV": [4.791, 4.671, 4.573]}, "biaxial_strain_on_(0 0 1)": {"strain_%": [-2.0, -1.0, 0.0, 1.0, 2.0], "stress_GPa": [-8.91, -4.41, 0.0, 4.24, 8.28], "volume_change_per_unit_strain": 1.08, "band_gap_eV": [5.882, 5.782, 5.718, 5.67, 5.63], "rise_of_the_valence_top_beyond_its_mean_slope_meV": [-37, -8, 0, -7, -28], "charge_+1": {"change_in_formation_energy_meV": [-72, -28, 0, 14, 16], "the_same_at_the_conduction_band_meV": [92, 36, 0, -34, -72], "mean_distance_from_W_to_its_7_nearest_O_Å": [2.091, 2.098, 2.106, 2.113, 2.121], "mean_distance_from_H_to_its_1_nearest_O_Å": [0.976, 0.975, 0.974, 0.973, 0.972]}, "charge_0": {"change_in_formation_energy_meV": [57, 24, 0, -21, -40], "mean_distance_from_W_to_its_1_nearest_H_Å": [1.648, 1.647, 1.646, 1.645, 1.646], "mean_distance_from_H_to_its_1_nearest_W_Å": [1.648, 1.647, 1.646, 1.645, 1.646]}, "charge_-1": {"change_in_formation_energy_meV": [236, 107, 0, -94, -176], "mean_distance_from_W_to_its_1_nearest_H_Å": [1.645, 1.646, 1.648, 1.648, 1.651], "mean_distance_from_H_to_its_1_nearest_W_Å": [1.645, 1.646, 1.648, 1.648, 1.651]}, "(0/-1)_above_the_valence_band_eV": [4.85, 4.754, 4.671, 4.599, 4.536]}, "uniaxial_stress_along_[1 0 0]": {"strain_%": [-1.0, 0.0, 1.0], "stress_GPa": [-2.48, 0.0, 2.59], "volume_change_per_unit_strain": 0.49, "band_gap_eV": [5.737, 5.718, 5.7], "charge_+1": {"change_in_formation_energy_meV": [-24, 0, 18], "the_same_at_the_conduction_band_meV": [-5, 0, 0], "mean_distance_from_W_to_its_7_nearest_O_Å": [2.104, 2.106, 2.107], "mean_distance_from_H_to_its_1_nearest_O_Å": [0.973, 0.974, 0.974]}, "charge_0": {"change_in_formation_energy_meV": [-17, 0, 15], "mean_distance_from_W_to_its_1_nearest_H_Å": [1.645, 1.646, 1.648], "mean_distance_from_H_to_its_1_nearest_W_Å": [1.645, 1.646, 1.648]}, "charge_-1": {"change_in_formation_energy_meV": [76, 0, -82], "mean_distance_from_W_to_its_1_nearest_H_Å": [1.644, 1.648, 1.654], "mean_distance_from_H_to_its_1_nearest_W_Å": [1.644, 1.648, 1.654]}, "(0/-1)_above_the_valence_band_eV": [4.764, 4.671, 4.575]}}, "run_times": ["HSE06 relaxation and search for lower states of the perfect supercell, in the DFT code (144 atoms): 42 s on one H200.", "HSE06 relaxation and search for lower states, in the DFT code, 3 runs (145 atoms): 40 to 44 s each on one H100.", "HSE06 relaxations and searches for lower states under strain of the perfect supercell, in the DFT code, 2 runs (144 atoms): 76 to 92 s each on one H200.", "HSE06 relaxations and searches for lower states under strain of the perfect supercell, in the DFT code (144 atoms): 138 s on one H100.", "HSE06 relaxations and searches for lower states under strain, in the DFT code, 3 runs (145 atoms): 252 to 289 s each on one H100.", "DD-r²SCAN relaxation and search for lower states of the perfect supercell, in the DFT code (144 atoms): 56 s on one H200.", "DD-r²SCAN relaxation and search for lower states, in the DFT code, 3 runs (145 atoms): 62 to 67 s each on one H100.", "r²SCAN relaxation and search for lower states of the perfect supercell, in the DFT code (144 atoms): 178 s on 16 vCPUs (AMD EPYC).", "r²SCAN relaxation and search for lower states, in the DFT code, 3 runs (145 atoms): 264 to 369 s each on 16 vCPUs (AMD EPYC 9755)."]}